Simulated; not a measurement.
{"formula": "CsAlCr2O8", "space_group": "C2/m", "property": "band gap", "method": {"name": "HSE06, without phonons or spin–orbit coupling, but for the values that name the coupling", "program": "dft", "known_error": "We have no test on chromates, and in our tests on 35 oxides of other early transition metals with wide gaps, HSE06 lay 1.0 eV above the measured edge of absorption on average."}, "notes": ["The chromate ion also absorbs light below this gap, by an excitation within the ion, so the gap is no edge of absorption.", "Coordinates of k are in the reciprocal axes of the conventional cell."], "values": {"band_gap_eV": 3.72, "gap_type": "indirect, but nearly direct", "valence_top_at": "zone-boundary point k = (0, 0, 0.5)", "conduction_bottom_at": "Γ", "least_direct_gap_eV": 3.73, "least_direct_gap_at": "Γ", "band_gap_with_spin_orbit_eV": 3.72}, "structure": {"cell": {"a": 8.734, "b": 5.359, "c": 8.422, "beta": 94.9}, "sites": [["Cs", "2a", 0, 0, 0], ["Al", "2c", 0, 0, 0.5], ["Cr", "4i", 0.3684, 0, 0.6848], ["O", "4i", 0.2126, 0, 0.5631], ["O", "4i", 0.3276, 0, 0.8666], ["O", "8j", 0.029, 0.2461, 0.3449]], "relaxed_in": "r²SCAN", "starting_structure": "a guess, made by putting other elements into another crystal's structure, and relaxing or resizing it with learned potentials"}, "ground_state": {"method": "r²SCAN", "program": "dft", "energy_above_hull_meV_per_atom": 0, "band_gap_eV": 2.65, "magnetic_order": "none"}, "notes_on_the_results": {"notes": ["Spin–orbit coupling doesn't change the gap in r²SCAN on this structure, and so is taken not to change HSE06's."]}, "run_times": {"this_property": ["HSE06 single point with band energies (12 atoms, 50 k-points, bands at 4 k-points): 22 s on 16 vCPUs (Intel Xeon).", "r²SCAN+SOC single point with band energies (12 atoms, 50 k-points, with a search for the band edges over many further k-points): 10 s on 16 vCPUs (Intel Xeon).", "Together these used 8.5 vCPU-minutes.", "Of these, the runs added for a study of the band edges with spin–orbit coupling (methods run: r²SCAN+SOC) used 2.7 vCPU-minutes.", "A calculation may also rest on runs that weren't added for it."]}}